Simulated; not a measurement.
{"material": "P6₃/mmc Os(0001) on R-3c Al₂O₃(0001)", "family": "metals on semiconductors and insulators", "design": {"substrate": "Al2O3", "film": "Os", "fit": 1}, "method": "One abrupt interface between two stoichiometric slabs in vacuum, at 0 K, with the film strained to the substrate. Indices are on the axes of each space group's standard setting. Each crystal was relaxed beforehand in r²SCAN+rVV10 in VASP. The learned potential PET-MAD ranked its faces and endings, and with D3 chose the arrangement, and but for magnetic metals and some other magnets set the film's thinning and inner displacements and each slab's far face, which DFT holds as they are. r²SCAN+rVV10 in our DFT code (PAW, 480 eV, dipole correction) relaxed up to 6 Å on each side of the interface, and the same atoms of each slab alone, for up to three pairs of endings. The values are those of the pair with the highest work of separation less the cost of its two cuts, which is the potential's less what the bare slabs gain in DFT. Band edges are those of the unstrained bulk crystals in HSE06, plus any spin–orbit shift from r²SCAN in VASP, lined up by the atoms' potentials in each slab's middle, and followed to the interface along any field there.", "check_against_measurements": {"summary": "The barriers were compared with published measurements on 249 pairs, whatever face was measured and with a pair's two barriers related by its measured gap, and were 0.45 eV off for electrons and 0.53 for holes (root mean square), with the largest misses on wide gaps. Their differences between two substrates under one metal beat predicting none, though for electrons only narrowly without the gaps of over 5 eV, but those between two metals on one substrate didn't: they were 0.44 eV off against 0.38, though 70% of those measured at 0.2 eV or more had the right sign. The works were compared with those of 62 pairs, mostly from liquid drops on ceramics or glass and then raised by 28% (the median by which the solid metals' calculated surface energies exceed their liquids' measured surface tensions), and were 0.76 J/m² too high on average, most of all on nitrides, SiC and diamond, and their differences were worse than predicting none (1.04 against 0.54 J/m²). The dipole is unchecked. Where two metals' barriers were calculated to differ by 0.65 eV or more, the measured difference was typically a third of that, so a ranking of metals is the calculation's, and may not hold in real contacts. The 25 electron barriers that were calculated at 0.6 eV or less, with 1.5 eV or more for holes, were 0.5 eV too low on average. About a fifth of the library was added after this comparison: most of its magnets, ordered alloys and semimetals, every crystal of over 24 atoms, and those with Pr, Nd or a noble gas. Eleven electron barriers with those metals, seven of them Cr's, were then 0.77 eV off, or 0.43 without Cr on BN, which was 2.2 eV too low. Three more were stopped unfinished.", "properties": {"electron barrier": {"bar": "missed, with an error in a change of substrate of 0.63 eV, against a bar of 0.40 and 1.31 for predicting no change", "least_change_taken_as_resolved": "0.65 eV"}, "hole barrier": {"bar": "missed, with an error in a change of substrate of 0.80 eV, against a bar of 0.40 and 1.71 for predicting no change", "least_change_taken_as_resolved": "0.8 eV"}}, "failed": {"a barrier's change between two metals on one substrate": "an error of 0.44 eV, against a bar of 0.40 and 0.38 for predicting no change", "work of separation": "an error in a change of 1.04 J/m², against a bar of 0.45 and 0.54 for predicting no change"}}, "known_limit": "Against measurements of liquid metals on crystals with a gap, this method's works of separation did worse than predicting no change. They are those of ideal, clean faces, and can be many times the measured ones, above all on diamond, SiC and nitrides. Our DFT code often warns that a k-mesh, which is shifted off Γ, lacks the crystal's symmetry. For 107 bulk crystals with that warning, the HSE06 gaps were within 0.1 eV of VASP's. Its effect on the slabs is untested.", "warnings": ["Nothing tests how far the two crystals would react in time, or whether this interface could be grown. Other faces, endings or oxygen contents can give very different values."], "substrate": {"formula": "Al2O3", "space_group": "R-3c", "lattice_lengths_A": [4.749, 4.749, 12.952], "face": "(0001)", "cells_in_the_ending": 1, "outer_planes_before_relaxing": "Al, O₃ at 0.8 Å, Al at 1.7 Å, Al at 2.2 Å", "on_the_relaxed_bare_face": "each element's outermost atom lies at a depth of 0.0 Å for Al and 0.2 Å for O", "hse06_gap_eV": 8.2, "r2scan_rvv10_gap_without_spin_orbit_coupling_eV": 7.18, "spin_orbit_coupling_included": false, "bare_ionisation_energy_eV": 7.6, "bare_electron_affinity_eV": -0.6}, "film": {"formula": "Os", "space_group": "P6_3/mmc", "lattice_lengths_A": [2.728, 2.728, 4.315], "face": "(0001)", "cells_in_the_ending": 1, "outer_planes_before_relaxing": "Os, Os at 2.2 Å", "note": "The lattice lengths are the unstrained crystal's, and the bare levels the strained film's.", "bare_work_function_eV": 5.46}, "fit": "3 cells of Os(0001) on 1 of Al₂O₃(0001), with [01-10] along [1-210], in 19.5 Å² and 58 atoms; the film is strained by +0.5% and +0.5% in the plane and −0.1% along its normal", "values": {"electron_barrier_eV": 3.57, "hole_barrier_eV": 4.63, "work_of_separation_J_per_m2": 1.97, "shortest_distance_across_A": 2.46, "interface_dipole_eV": 2.49}, "standard_errors": {}, "definitions": {"electron_barrier_eV": "The substrate's conduction edge less the Fermi level.", "hole_barrier_eV": "The Fermi level less the substrate's valence edge.", "work_of_separation_J_per_m2": "The energy to part the interface into two relaxed slabs, with the film still strained.", "shortest_distance_across_A": "The shortest distance between an atom of the substrate and one of the film.", "interface_dipole_eV": "How far joining raises the film's levels against the substrate's, from where a common vacuum level puts them."}, "search": ["the learned potential PET-MAD, with D3's dispersion, relaxed 32 placings, and has a work of separation of 2.07 J/m² for this one", "Al₂O₃ ends, before relaxing and in one cell of its face, in Al, O₃ at 0.8 Å, Al at 1.7 Å, Al at 2.2 Å", "Os ends, before relaxing and in one cell of its face, in Os, Os at 2.2 Å"], "other_endings": [], "bonding": "shortest distance across 2.46 Å (Os–O, the film's atom first); contacts within 1.17 times their covalent radii and 0.7 Å of both atoms' shortest: Os–Al 15.4 per nm² at 2.58 Å", "structure": {"cell_A": [[4.749, 0.0, 0.0], [-2.375, 4.113, 0.0], [0.0, 0.0, 43.2]], "symbols": "Al O O O Al Al O O O Al Al O O O Al Al O O O Al Al O O O Al Al O O O Al Al O O O Al Al O O O Al Os Os Os Os Os Os Os Os Os Os Os Os Os Os Os Os Os Os", "substrate_atoms": 40, "positions_from_the_learned_potential_A": [[0.0, 2.74, 7.38], [0.8, 1.27, 7.57], [3.25, 0.06, 7.57], [3.07, 2.78, 7.57], [2.37, 1.37, 8.45], [2.37, 4.11, 8.72], [1.64, 0.09, 9.72], [3.85, 1.37, 9.72], [1.63, 2.65, 9.72], [0.0, 2.74, 10.59], [2.37, 1.37, 11.05], [0.73, 4.0, 11.9], [-1.45, 2.74, 11.9], [0.73, 1.48, 11.9], [2.37, 4.11, 12.73], [0.0, 2.74, 13.22], [1.65, 2.85, 14.05], [-0.92, 4.11, 14.05], [4.02, 1.26, 14.05], [2.37, 1.37, 14.89], [0.0, 0.0, 15.37], [3.1, 2.63, 16.21], [0.92, 1.37, 16.21], [3.1, 0.11, 16.21], [-0.0, 2.74, 17.05], [2.37, 1.37, 17.53], [-0.73, 1.48, 18.37], [1.45, 2.74, 18.37], [-0.73, 4.0, 18.37], [4.75, 0.0, 19.2], [-0.0, 2.74, 19.69], [0.74, 1.27, 20.54], [3.28, 0.01, 20.54], [3.1, 2.84, 20.54], [2.37, 1.37, 21.51], [-0.0, 0.0, 21.78], [1.57, 0.1, 22.68], [3.88, 1.31, 22.68], [1.68, 2.71, 22.69], [0.0, 2.74, 23.16], [2.38, 1.38, 35.82], [1.58, 2.75, 33.74], [2.37, 1.38, 31.56], [1.58, 2.75, 29.41], [2.37, 1.38, 27.26], [1.63, 2.74, 25.16], [0.0, 2.75, 35.82], [1.58, 0.01, 33.74], [-0.0, 2.75, 31.56], [1.58, 0.0, 29.41], [0.0, 2.75, 27.21], [1.56, 0.05, 25.16], [0.0, 0.01, 35.82], [-0.79, 1.38, 33.74], [-0.0, 0.01, 31.56], [-0.79, 1.38, 29.41], [-0.0, 0.0, 27.25], [3.93, 1.33, 25.16]], "relaxed_positions_A": [[0.0, 2.74, 7.38], [0.8, 1.27, 7.57], [3.25, 0.06, 7.57], [3.07, 2.78, 7.57], [2.37, 1.37, 8.45], [2.37, 4.11, 8.72], [1.64, 0.09, 9.72], [3.85, 1.37, 9.72], [1.63, 2.65, 9.72], [0.0, 2.74, 10.59], [2.37, 1.37, 11.05], [0.73, 4.0, 11.9], [-1.45, 2.74, 11.9], [0.73, 1.48, 11.9], [2.37, 4.11, 12.73], [0.0, 2.74, 13.22], [1.65, 2.85, 14.05], [-0.92, 4.11, 14.05], [4.02, 1.26, 14.05], [2.37, 1.37, 14.89], [0.0, 0.0, 15.37], [3.1, 2.63, 16.21], [0.92, 1.37, 16.21], [3.1, 0.11, 16.21], [0.0, 2.74, 17.05], [2.37, 1.37, 17.53], [-0.73, 1.48, 18.37], [1.45, 2.74, 18.37], [-0.73, 4.0, 18.37], [4.75, 0.0, 19.2], [-0.0, 2.74, 19.69], [0.74, 1.27, 20.55], [3.28, 0.01, 20.55], [3.11, 2.83, 20.55], [2.37, 1.37, 21.53], [-0.0, 0.0, 21.79], [1.57, 0.1, 22.69], [3.88, 1.31, 22.69], [1.68, 2.71, 22.69], [-0.0, 2.74, 23.15], [2.38, 1.38, 35.8], [1.59, 2.75, 33.72], [2.38, 1.38, 31.54], [1.58, 2.75, 29.37], [2.37, 1.38, 27.22], [1.64, 2.74, 25.15], [0.0, 2.75, 35.8], [1.59, 0.01, 33.72], [0.0, 2.75, 31.54], [1.59, 0.0, 29.37], [0.0, 2.75, 27.2], [1.56, 0.05, 25.15], [0.0, 0.01, 35.8], [-0.79, 1.38, 33.72], [0.0, 0.01, 31.54], [-0.79, 1.38, 29.36], [0.0, 0.0, 27.22], [3.93, 1.33, 25.14]], "largest_force_eV_per_A": 0.056}, "run_times": ["structure search with the learned potential PET-MAD and D3 (58 atoms): 141 s on 16 vCPUs (Intel Xeon).", "r²SCAN+rVV10 potentials and edges of a bulk crystal in our DFT code (10 atoms): 8 s on 16 vCPUs (AMD EPYC).", "HSE06 band edges of a bulk crystal in our DFT code (10 atoms): 20 s on 16 vCPUs (Intel Xeon).", "r²SCAN+rVV10 relaxation of a slab in our DFT code, 3 runs (18 to 58 atoms): 33 to 69 s each on 16 vCPUs (AMD EPYC, Intel Xeon).", "r²SCAN+rVV10 single point of a slab in our DFT code, 3 runs (18 to 58 atoms): 17 to 127 s each on 16 vCPUs (AMD EPYC, Intel Xeon)."]}